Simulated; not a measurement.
{"formula": "Na4OsN3", "space_group": "Cc", "property": "effective masses", "method": {"name": "r²SCAN without spin–orbit coupling or phonons, as the bare bands' conductivity masses, averaged over each edge's carriers at 300 K", "program": "The DFT code and BoltzTraP2 26.3.1"}, "notes": ["A carrier's mass is the harmonic mean over directions.", "The distance to the next band is the least at one k-point, among the states within 0.1 eV of the edge.", "Spin–orbit coupling on its heavy atoms can change the masses markedly.", "The moments are held in their order, which a real crystal may have lost at 300 K. Another order, even of nearly the same energy, can halve or double a heavy mass.", "Values are capped at 50 mₑ. A heavier mass is only rough, and the interpolation's noise can make it far too light.", "Coordinates of k are in the reciprocal axes of the conventional cell.", "The remaining notes are on the crystal's structure and ground state.", "r²SCAN can choose the wrong magnetic order, or give one to a crystal that really has none."], "caution": "Some of these results are doubtful; see the notes after them.", "values": {"electron_mass_mₑ": 12, "electron_masses_by_direction_mₑ": {"along a": 5.6, "along b": 17, "normal to the ab plane": "over 50"}, "electron_density_of_states_mass_mₑ": 15, "effective_density_of_conduction_states_at_300_K_per_cm3": 1.5e+21, "conduction_bottom_at": "Γ", "distance_to_the_next_conduction_band_of_its_spin_eV": 0.15, "hole_mass_mₑ": 13, "hole_masses_by_direction_mₑ": {"along b": 7.0, "along a": 11, "normal to the ab plane": "over 50"}, "hole_density_of_states_mass_mₑ": 10, "effective_density_of_valence_states_at_300_K_per_cm3": 8e+20, "valence_top_at": "zone-boundary point k = (0.5, 0.5, 0)", "distance_to_the_next_valence_band_of_its_spin_eV": 1.85}, "structure": {"cell": {"a": 10.872, "b": 5.966, "c": 8.691, "beta": 114.33}, "sites": [["Na", "4a", 0, 0.1541, 0], ["Na", "4a", 0.0754, 0.3072, 0.6764], ["Na", "4a", 0.1909, 0.1659, 0.4051], ["Na", "4a", 0.2767, 0.3282, 0.0672], ["Os", "4a", 0.4051, 0.156, 0.7871], ["N", "4a", 0.0606, 0.5003, 0.9151], ["N", "4a", 0.2472, 0.0143, 0.6935], ["N", "4a", 0.446, 0.4316, 0.7409]], "relaxed_in": "r²SCAN", "starting_structure": "a guess, made by putting other elements into another crystal's structure, and relaxing or resizing it with learned potentials"}, "ground_state": {"method": "r²SCAN", "program": "dft", "energy_above_hull_meV_per_atom": 12, "magnetic_order": "antiferromagnetic"}, "notes_on_the_results": {"notes": ["Electrons, whose edge lies at Γ: 5.57 mₑ along a, 16.7 along b and 110 normal to the ab plane, with a harmonic mean of 12.1. Their density-of-states mass, with all bands and valleys, is 15.1 mₑ. At the edge's own wavevector, the next band of its spin lies 0.27 eV higher. Among the states within 0.1 eV of the edge, that vertical distance falls to about 0.15 eV.", "Holes, whose edge lies at the zone-boundary point k = (0.5, 0.5, 0): 7.02 mₑ along b, 10.7 along a and 310 normal to the ab plane, with a harmonic mean of 12.5. Their density-of-states mass, with all bands and valleys, is 10.0 mₑ. At the edge's own wavevector, the next band of its spin lies 1.96 eV lower. Among the states within 0.1 eV of the edge, that vertical distance falls to about 1.85 eV.", "HSE06 puts the conduction bottom near k = (0, 0.23, 0.5), so the electrons' masses may differ from these.", "The gap of these bands, 0.71 eV, is well under HSE06's, 1.75, so their edges may be other states than the real ones, or have other shapes.", "The remaining notes are on the crystal's structure and ground state.", "Where a spin is spread over several atoms, as here, the gap in r²SCAN was typically about half of HSE06's in our tests."], "on_the_method": {"known_error": "We have no test on magnets or on bands as narrow as its electrons' and holes', whose masses depend strongly on the functional, and whose real carriers often hop as small polarons."}}, "run_times": {"this_property": ["r²SCAN single point with band energies, 4 runs (16 atoms, 189 k-points, spin-polarised): from 56 s (bands at 98 k-points) to 2.7 min (bands at 320 k-points) on 16 vCPUs (Intel Xeon), summing to 6.9 min.", "BoltzTraP2, band interpolation and Boltzmann transport (16 atoms, 8 bands, 362 irreducible k-points): 7 s on 4 vCPUs (AMD EPYC).", "Together these used 1.9 vCPU-hours."]}}